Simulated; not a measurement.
{"formula": "Ag5Si2Te7", "space_group": "Cc", "property": "electric field gradients and quadrupole couplings", "method": {"name": "r²SCAN+rVV10", "program": "dft", "known_error": "In our tests on 74 crystals, 83 quadrupole couplings of various elements lay typically 10% from the measured ones, and within 25% four times in five, though small ones can be far off."}, "notes": ["The gradients are for atoms at rest. Vzz is the tensor's principal value of largest size. A site's number counts its element's sites in the structure's order.", "Spin–orbit coupling is left out, which can move the gradients at and beside Te. In our tests it moved some heavy elements' by next to nothing, and Bi's in Bi₂Se₃ by over half."], "caution": "Some of these results are doubtful; see the notes after them.", "structure": {"cell": {"a": 19.361, "b": 7.52, "c": 11.454, "beta": 91.97}, "sites": [["Ag", "4a", 0, 0.1304, 0], ["Ag", "4a", 0.0648, 0.3206, 0.3392], ["Ag", "4a", 0.2128, 0.3158, 0.058], ["Ag", "4a", 0.2803, 0.1649, 0.4354], ["Ag", "4a", 0.4309, 0.1844, 0.1527], ["Si", "4a", 0.144, 0.1686, 0.7273], ["Si", "4a", 0.3546, 0.3288, 0.7896], ["Te", "4a", 0.0521, 0.1942, 0.5672], ["Te", "4a", 0.1038, 0.335, 0.9027], ["Te", "4a", 0.1791, 0.1487, 0.2631], ["Te", "4a", 0.2479, 0.3373, 0.6417], ["Te", "4a", 0.3306, 0.1707, 0.9758], ["Te", "4a", 0.3879, 0.3588, 0.3449], ["Te", "4a", 0.4525, 0.1763, 0.6911]], "relaxed_in": "r²SCAN+rVV10", "starting_structure": "a guess, made by putting other elements into another crystal's structure, and relaxing or resizing it with learned potentials"}, "values": {"sites": {"Ag1": {"Vzz_1e21_V_per_m2": -3.31, "asymmetry": 0.73, "Vzz_axis": "at 35° to its shortest bond (to Te)"}, "Ag2": {"Vzz_1e21_V_per_m2": 5.06, "asymmetry": 0.75, "Vzz_axis": "at 85° to its shortest bond (to Te)"}, "Ag3": {"Vzz_1e21_V_per_m2": 4.79, "asymmetry": 0.57, "Vzz_axis": "at 82° to its shortest bond (to Te)"}, "Ag4": {"Vzz_1e21_V_per_m2": 1.88, "asymmetry": 0.97}, "Ag5": {"Vzz_1e21_V_per_m2": 2.21, "asymmetry": 0.58, "Vzz_axis": "at 85° to its shortest bond (to Te)"}, "Si1": {"Vzz_1e21_V_per_m2": 1.93, "asymmetry": 0.29}, "Si2": {"Vzz_1e21_V_per_m2": 1.91, "asymmetry": 0.2}, "Te1": {"Vzz_1e21_V_per_m2": 42.8, "asymmetry": 0.12}, "Te2": {"Vzz_1e21_V_per_m2": 40.3, "asymmetry": 0.15}, "Te3": {"Vzz_1e21_V_per_m2": 41.0, "asymmetry": 0.15}, "Te4": {"Vzz_1e21_V_per_m2": -40.8, "asymmetry": 0.64}, "Te5": {"Vzz_1e21_V_per_m2": 40.3, "asymmetry": 0.11}, "Te6": {"Vzz_1e21_V_per_m2": 39.1, "asymmetry": 0.27}, "Te7": {"Vzz_1e21_V_per_m2": 39.6, "asymmetry": 0.26}}}, "ground_state": {"method": "r²SCAN+rVV10", "program": "dft", "energy_above_hull_meV_per_atom": 23, "magnetic_order": "none"}, "notes_on_the_results": {"notes": ["By Löwdin's projections, Ag1's d orbitals hold 9.87 electrons, and dxy + dx²−y² − (dxz + dyz)/2 − dz² is 0.00, with z along the axis of Vzz; Ag2's d orbitals hold 9.87 electrons, and dxy + dx²−y² − (dxz + dyz)/2 − dz² is −0.01, with z along the axis of Vzz; Ag3's d orbitals hold 9.87 electrons, and dxy + dx²−y² − (dxz + dyz)/2 − dz² is −0.01, with z along the axis of Vzz. These counts move charge from anions to cations, so they compare only between sites with like neighbours, and to about 0.03 electron. A positive imbalance makes Vzz more positive, but uneven p orbitals, which aren't counted, often outweigh it.", "At Si1, Si2, Te1, Te2, Te3, Te4, Te5, Te6 and Te7, a coarser mesh of k-points may change the gradient by up to a quarter, or by 0.04 × 10²¹ V/m² where it is small.", "Where the asymmetry is near 1, Vzz's sign and axis say little.", "The remaining notes are on the crystal's structure and ground state.", "The ground state's Fermi level lies about 0.3 eV below a gap of about 1.1 eV, with 2 holes between them for every 28 atoms.", "Spin–orbit coupling takes the ground state's density of states at the Fermi level from 0.46 to 0.34 per eV per atom."]}, "run_times": {"this_property": ["r²SCAN+rVV10 single point with electric field gradients, 2 runs (28 atoms): 71 s (72 k-points) and 97 s (120 k-points) on 16 vCPUs (AMD EPYC).", "r²SCAN+rVV10 single point (28 atoms, 120 k-points): 1.9 min on 16 vCPUs (AMD EPYC).", "Together these used 75 vCPU-minutes."]}}